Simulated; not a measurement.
{"material": "Fm-3m PbSe(100) on Fd-3m MgRh₂O₄(100)", "family": "junctions of semiconductors and insulators", "design": {"substrate": "MgRh2O4", "film": "PbSe", "fit": 1}, "method": "One abrupt interface between two stoichiometric slabs in vacuum, at 0 K, with the film strained to the substrate. Indices are on the axes of each space group's standard setting. Each crystal was relaxed beforehand in r²SCAN+rVV10 in VASP. The learned potential PET-MAD ranked its faces and endings, and with D3 chose the arrangement, and but for magnetic metals and some other magnets set the film's thinning and inner displacements and each slab's far face, which DFT holds as they are. r²SCAN+rVV10 in our DFT code (PAW, 480 eV, dipole correction) relaxed up to 6 Å on each side of the interface, and the same atoms of each slab alone, for up to three pairs of endings. The values are those of the pair with the highest work of separation less the cost of its two cuts, which is the potential's less what the bare slabs gain in DFT. Band edges are those of the unstrained bulk crystals in HSE06, plus any spin–orbit shift, lined up by the atoms' potentials in each slab's middle, and followed to the interface along any field there. The spin–orbit shifts of PbSe are HSE06's own, on that build. They're how far the whole zone's edges move, against the mean potential, when the coupling is turned on. The spin–orbit shifts of MgRh₂O₄ are from r²SCAN in VASP.", "check_against_measurements": {"summary": "The valence offsets were compared with published measurements on 103 pairs, whatever face was measured, and the conduction offsets on 40, many of them derived from measured gaps. They were 0.91 and 0.93 eV off (root mean square). Half of the valence offsets were within 0.38 eV, but 19 missed by over 1 eV, and the worst by 3.9 eV. Sorted afterwards, those with a face that is said to be made neutral by a partly filled plane, or with a warning of a field, did no better than predicting no change, and those with a gap of over 6 eV were about 1.2 eV off. The work and the dipole are unchecked. About a fifth of the library was added after this comparison: most of its magnets, ordered alloys and semimetals, every crystal of over 24 atoms, and those with Pr, Nd or a noble gas.", "properties": {"valence offset": {"bar": "missed, with a mean error in a change of 0.92 eV, against a bar of 0.35 and 1.76 for predicting no change", "least_change_taken_as_resolved": "0.95 eV"}, "conduction offset": {"bar": "missed, with a mean error in a change of 0.70 eV, against a bar of 0.35 and 1.42 for predicting no change", "least_change_taken_as_resolved": "0.95 eV"}}}, "known_limit": "Our DFT code often warns that a k-mesh, which is shifted off Γ, lacks the crystal's symmetry. For 107 bulk crystals with that warning, the HSE06 gaps were within 0.1 eV of VASP's. Its effect on the slabs is untested.", "warnings": ["Nothing tests how far the two crystals would react in time, or whether this interface could be grown. Other faces, endings or oxygen contents can give very different values."], "caution": "Some of these results are doubtful; see the notes after them.", "substrate": {"formula": "MgRh2O4", "space_group": "Fd-3m", "lattice_lengths_A": [8.526, 8.526, 8.526], "face": "(100)", "cells_in_the_ending": 1, "outer_planes_before_relaxing": "RhO₂, Mg at 1.1 Å, Rh₂O₄ at 2.2 Å (the cut goes through a plane of Rh₂O₄, and leaves it partly filled, with RhO₂)", "on_the_relaxed_bare_face": "each element's outermost atom lies at a depth of 0.0 Å for O, 0.3 Å for Rh and 1.4 Å for Mg", "hse06_gap_eV": 3.12, "r2scan_rvv10_gap_without_spin_orbit_coupling_eV": 1.57, "spin_orbit_coupling_included": true, "bare_ionisation_energy_eV": 6.63, "bare_electron_affinity_eV": 3.51}, "film": {"formula": "PbSe", "space_group": "Fm-3m", "lattice_lengths_A": [6.145, 6.145, 6.145], "face": "(100)", "cells_in_the_ending": 1, "outer_planes_before_relaxing": "PbSe, PbSe at 3.1 Å", "on_the_relaxed_bare_face": "each element's outermost atom lies at a depth of 0.0 Å for Se and 0.0 Å for Pb", "note": "The lattice lengths are the unstrained crystal's, and the bare levels the strained film's.", "hse06_gap_eV": 0.15, "r2scan_rvv10_gap_without_spin_orbit_coupling_eV": 0.57, "spin_orbit_coupling_included": true, "bare_ionisation_energy_eV": 4.45, "bare_electron_affinity_eV": 4.3}, "fit": "2 cells of PbSe(100) on 1 of MgRh₂O₄(100), with [010] along [011], in 36.3 Å² and 109 atoms; the film is strained by −1.9% and −1.9% in the plane and +0.7% along its normal", "values": {"valence_offset_eV": null, "conduction_offset_eV": null, "work_of_separation_J_per_m2": null, "shortest_distance_across_A": null, "interface_dipole_eV": null, "alignment": null}, "standard_errors": {}, "definitions": {"valence_offset_eV": "The film's valence edge less the substrate's.", "conduction_offset_eV": "The film's conduction edge less the substrate's.", "work_of_separation_J_per_m2": "The energy to part the interface into two relaxed slabs, with the film still strained.", "shortest_distance_across_A": "The shortest distance between an atom of the substrate and one of the film.", "interface_dipole_eV": "How far joining raises the film's levels against the substrate's, from where a common vacuum level puts them."}, "search": ["MgRh₂O₄ ends, before relaxing and in one cell of its face, in RhO₂, Mg at 1.1 Å, Rh₂O₄ at 2.2 Å (the cut goes through a plane of Rh₂O₄, and leaves it partly filled, with RhO₂)", "PbSe ends, before relaxing and in one cell of its face, in PbSe, PbSe at 3.1 Å"], "other_endings": null, "bonding": null, "structure": {"cell_A": [[6.029, 0.0, 0.0], [0.0, 6.029, 0.0], [0.0, 0.0, 60.48]], "symbols": "O Rh O Mg O O Rh Rh O O Mg O O Rh Rh O O Mg O O Rh Rh O O Mg O O Rh Rh O O Mg O O Rh Rh O O Mg O O Rh Rh O O Mg O O Rh Rh O O Mg O O Rh Rh O O Mg O O Rh Rh O O Mg O O Rh Rh O O Mg O Rh O Pb Se Pb Se Pb Se Pb Se Pb Se Pb Se Pb Se Pb Se Pb Se Pb Se Pb Se Pb Se Pb Se Pb Se Pb Se Pb Se", "substrate_atoms": 77, "positions_from_the_learned_potential_A": [[4.65, 0.4, 6.57], [3.31, 1.57, 6.99], [1.82, 2.65, 7.08], [5.86, 5.99, 7.96], [3.0, 4.28, 9.05], [3.01, 1.57, 8.98], [1.51, 2.96, 8.95], [4.46, 2.94, 8.99], [6.01, 1.56, 9.07], [6.0, 4.33, 9.01], [3.0, 5.91, 10.07], [4.67, 3.01, 11.04], [1.37, 3.01, 11.05], [6.02, 4.51, 11.09], [6.03, 1.5, 11.11], [1.37, 6.03, 11.19], [4.63, 6.02, 11.19], [3.01, 3.02, 12.16], [0.0, 1.39, 13.15], [0.0, 4.64, 13.15], [4.52, -0.0, 13.23], [1.51, -0.0, 13.23], [3.01, 4.64, 13.31], [3.01, 1.39, 13.31], [-0.0, 3.01, 14.3], [1.62, -0.0, 15.28], [4.41, -0.0, 15.28], [3.01, 1.51, 15.36], [3.01, 4.52, 15.36], [4.41, 3.01, 15.44], [1.62, 3.01, 15.44], [0.0, 0.0, 16.43], [3.01, 4.41, 17.41], [3.01, 1.62, 17.41], [1.51, 3.01, 17.49], [4.52, 3.01, 17.49], [6.03, 1.62, 17.58], [6.03, 4.41, 17.58], [3.01, 6.03, 18.56], [4.64, 3.01, 19.54], [1.39, 3.01, 19.54], [-0.0, 4.52, 19.63], [-0.0, 1.51, 19.63], [1.39, 6.03, 19.71], [4.64, -0.0, 19.71], [3.01, 3.01, 20.69], [0.0, 1.39, 21.68], [0.0, 4.64, 21.68], [4.52, -0.0, 21.76], [1.51, 6.03, 21.76], [3.01, 4.64, 21.84], [3.01, 1.39, 21.84], [-0.0, 3.01, 22.82], [1.62, 6.03, 23.81], [4.41, 6.03, 23.81], [3.01, 1.51, 23.89], [3.01, 4.52, 23.89], [4.41, 3.01, 23.97], [1.62, 3.01, 23.97], [6.02, 6.02, 24.97], [3.02, 4.39, 25.93], [3.02, 1.62, 25.93], [1.52, 3.01, 26.02], [4.53, 3.0, 26.02], [0.01, 1.65, 26.07], [0.02, 4.37, 26.05], [3.09, 0.01, 27.07], [4.69, 2.96, 28.08], [1.44, 2.99, 28.07], [0.01, 4.49, 28.12], [0.07, 1.42, 28.12], [1.42, 5.97, 28.12], [4.77, 5.99, 27.98], [3.07, 2.95, 29.18], [6.03, 4.77, 30.05], [1.18, 0.28, 30.15], [2.75, 1.42, 30.21], [0.44, 0.8, 53.88], [0.45, 3.81, 53.91], [0.45, 3.81, 50.99], [0.45, 0.79, 50.98], [0.45, 0.8, 47.78], [0.45, 3.81, 47.78], [0.45, 3.81, 44.69], [0.45, 0.8, 44.69], [0.45, 0.8, 41.6], [0.45, 3.81, 41.6], [0.45, 3.81, 38.5], [0.45, 0.8, 38.5], [0.49, 0.78, 35.48], [0.43, 3.81, 35.47], [0.28, 3.86, 32.14], [0.48, 0.84, 32.41], [3.46, 3.81, 53.88], [3.46, 0.79, 53.91], [3.46, 0.79, 50.99], [3.47, 3.81, 50.98], [3.46, 3.81, 47.78], [3.46, 0.8, 47.78], [3.46, 0.8, 44.69], [3.46, 3.81, 44.69], [3.46, 3.81, 41.6], [3.46, 0.8, 41.6], [3.46, 0.8, 38.5], [3.46, 3.81, 38.5], [3.41, 3.87, 35.2], [3.48, 0.81, 35.56], [3.49, 1.0, 32.27], [3.31, 4.05, 32.06]], "relaxed_positions_A": [[4.65, 0.4, 6.57], [3.31, 1.57, 6.99], [1.82, 2.65, 7.08], [5.86, 5.99, 7.96], [3.0, 4.28, 9.05], [3.01, 1.57, 8.98], [1.51, 2.96, 8.95], [4.46, 2.94, 8.99], [6.01, 1.56, 9.07], [6.0, 4.33, 9.01], [3.0, 5.91, 10.07], [4.67, 3.01, 11.04], [1.37, 3.01, 11.05], [6.02, 4.51, 11.09], [6.03, 1.5, 11.11], [1.37, 6.03, 11.19], [4.63, 6.02, 11.19], [3.01, 3.02, 12.16], [0.0, 1.39, 13.15], [0.0, 4.64, 13.15], [4.52, 0.0, 13.23], [1.51, 0.0, 13.23], [3.01, 4.64, 13.31], [3.01, 1.39, 13.31], [0.0, 3.01, 14.3], [1.62, 0.0, 15.28], [4.41, 0.0, 15.28], [3.01, 1.51, 15.36], [3.01, 4.52, 15.36], [4.41, 3.01, 15.44], [1.62, 3.01, 15.44], [0.0, 0.0, 16.43], [3.01, 4.41, 17.41], [3.01, 1.62, 17.41], [1.51, 3.01, 17.49], [4.52, 3.01, 17.49], [6.03, 1.62, 17.58], [6.03, 4.41, 17.58], [3.01, 6.03, 18.56], [4.64, 3.01, 19.54], [1.39, 3.01, 19.54], [0.0, 4.52, 19.63], [0.0, 1.51, 19.63], [1.39, 6.03, 19.71], [4.64, 0.0, 19.71], [3.01, 3.01, 20.69], [0.0, 1.39, 21.68], [0.0, 4.64, 21.68], [4.52, 0.0, 21.76], [1.51, 6.03, 21.76], [3.01, 4.64, 21.84], [3.01, 1.39, 21.84], [0.0, 3.01, 22.82], [1.62, 6.03, 23.81], [4.41, 6.03, 23.81], [3.01, 1.51, 23.89], [3.01, 4.52, 23.89], [4.41, 3.01, 23.97], [1.62, 3.01, 23.97], [6.02, 6.02, 24.97], [3.02, 4.39, 25.93], [3.03, 1.63, 25.93], [1.52, 3.01, 26.02], [4.53, 3.01, 26.02], [-0.0, 1.65, 26.09], [0.02, 4.38, 26.08], [3.1, -0.0, 27.06], [4.7, 2.98, 28.08], [1.46, 3.0, 28.07], [0.04, 4.5, 28.13], [0.08, 1.43, 28.12], [1.43, 5.98, 28.13], [4.78, 5.98, 28.0], [3.08, 2.93, 29.21], [6.24, 4.73, 30.03], [1.19, 0.3, 30.18], [2.82, 1.28, 30.16], [0.43, 0.83, 53.92], [0.43, 3.84, 53.95], [0.43, 3.84, 51.03], [0.43, 0.82, 51.02], [0.43, 0.83, 47.82], [0.43, 3.85, 47.82], [0.43, 3.85, 44.73], [0.43, 0.83, 44.73], [0.43, 0.83, 41.64], [0.43, 3.85, 41.64], [0.43, 3.85, 38.54], [0.43, 0.83, 38.54], [0.47, 0.8, 35.55], [0.42, 3.85, 35.49], [0.34, 3.9, 32.26], [0.47, 0.93, 32.4], [3.44, 3.84, 53.92], [3.45, 0.83, 53.95], [3.45, 0.83, 51.03], [3.45, 3.84, 51.02], [3.44, 3.85, 47.82], [3.44, 0.83, 47.82], [3.44, 0.83, 44.73], [3.44, 3.85, 44.73], [3.44, 3.85, 41.64], [3.44, 0.83, 41.64], [3.44, 0.83, 38.54], [3.44, 3.85, 38.54], [3.43, 3.85, 35.5], [3.45, 0.84, 35.58], [3.51, 0.96, 32.3], [3.31, 4.04, 31.79]], "largest_force_eV_per_A": 0.05}, "notes_on_the_results": {"warnings": ["Alone, the slab of MgRh₂O₄ has states deep in its gap, as a face that isn't fully reconstructed does. Its bare levels, the dipole and the work may therefore be far from a real surface's, and so may the line-up where the crystals hardly bond.", "Spin–orbit coupling may close or invert PbSe's gap, so its edges may be out by a few tenths of an eV.", "The comparison with measurements had no search of the whole zone, and took every spin–orbit shift from r²SCAN, so it doesn't test how the edges of PbSe are found here."], "why_null": "Values of valence_offset_eV, conduction_offset_eV, work_of_separation_J_per_m2, shortest_distance_across_A, interface_dipole_eV, alignment, other_endings and bonding that aren't known to be sound are left out."}, "run_times": ["structure search with the learned potential PET-MAD and D3 (109 atoms): 317 s on 16 vCPUs (AMD EPYC).", "r²SCAN+rVV10 potentials and edges of a bulk crystal in our DFT code, 2 runs (2 to 14 atoms): 4 to 6 s each on 16 vCPUs (AMD EPYC).", "HSE06 band edges of a bulk crystal in our DFT code, 2 runs (2 to 14 atoms): 6 to 12 s each on 16 vCPUs (AMD EPYC).", "r²SCAN+rVV10 relaxation of a slab in our DFT code, 5 runs (32 to 109 atoms): 59 to 2,345 s each on 16 vCPUs (Intel Xeon).", "r²SCAN+rVV10 single point of a slab in our DFT code, 5 runs (32 to 109 atoms): 29 to 299 s each on 16 vCPUs (Intel Xeon).", "HSE06 band edges of MgRh₂O₄, at listed points and over the zone, in our DFT code (14 atoms): 19 s on 16 vCPUs (AMD EPYC).", "HSE06 band edges of PbSe, at listed points and over the zone, in our DFT code (2 atoms): 9 s on 16 vCPUs (Intel Xeon).", "HSE06 band edges of PbSe over the zone, without and with spin–orbit coupling, each started from r²SCAN, in our DFT code (2 atoms): 41 s on 16 vCPUs (Intel Xeon)."]}